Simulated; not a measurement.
{"formula": "RuMo2S4", "space_group": "P-1", "property": "Bader charges", "method": {"name": "r²SCAN, with Bader's analysis of the density", "program": "our DFT code", "known_error": "In our tests on over 100 crystals, our DFT code's and VASP's mean charges of an element differed by 0.01 e in the median, and by about 0.3 e at most, in perchlorates, where our DFT code's match a calculation with all the electrons."}, "notes": ["Sites are numbered by element in the order of the structure's list, and are given only where an element's atoms differ by 0.05 e or more.", "A Bader charge is not an oxidation state: in a salt it's usually smaller, and in an alloy it also counts how the atoms share the space.", "Our own script averages the atoms' charges, and gives any maximum of the density on a bond between two like atoms of a non-metal or metalloid to those atoms."], "values": {"mean_charges_e": {"Ru": 0.43, "Mo": 1.21, "S": -0.71}, "charges_of_unlike_sites_e": {"S1": -0.76, "S2": -0.7, "S3": -0.62, "S4": -0.76}, "mean_basin_volumes_Å3": {"Ru": 13.5, "Mo": 12.6, "S": 24.5}}, "structure": {"cell": {"a": 6.477, "b": 6.471, "c": 6.571, "alpha": 94.48, "beta": 91.82, "gamma": 93.96}, "sites": [["Ru", "2i", 0.0918, 0.4474, 0.2662], ["Mo", "2i", 0.0442, 0.2298, 0.9043], ["Mo", "2i", 0.2697, 0.5887, 0.9448], ["S", "2i", 0.1222, 0.8674, 0.7773], ["S", "2i", 0.2101, 0.3819, 0.6205], ["S", "2i", 0.2814, 0.7726, 0.279], ["S", "2i", 0.3661, 0.276, 0.1142]], "relaxed_in": "r²SCAN", "starting_structure": "a guess, made by putting other elements into another crystal's structure, and relaxing or resizing it with learned potentials"}, "ground_state": {"method": "r²SCAN", "program": "our DFT code", "energy_above_hull_meV_per_atom": 5, "magnetic_order": "none"}, "notes_on_the_results": {"notes": ["The remaining notes are on the crystal's structure and ground state.", "At its size, the gap in r²SCAN is typically 20 to 40% too narrow, by our tests, and can be under half the real one."]}, "run_times": {"this_property": ["Our DFT code, r²SCAN single point with Bader charges (14 atoms, 150 k-points): 15 s on 16 vCPUs (AMD EPYC)."]}}